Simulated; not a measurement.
{"formula": "Gd2TiMoO8", "space_group": "I-4", "property": "orbital make-up of the electronic states", "method": {"name": "r²SCAN, with Löwdin's projections of the states", "program": "our DFT code", "known_error": "In our tests on 61 crystals, our DFT code and VASP agreed within 0.05 eV on a centre and 1 point on a share nine times in ten, but another choice of orbitals often changes a share by 10 to 60% of itself, and typically moves a centre by 0.1 eV, or by 0.3 for an early metal's d and 0.7 for a metal's p."}, "notes": ["Our DFT code projects the states on free atoms' orbitals, made orthogonal by Löwdin's method, and our own script averages over energy, so counts and shares are approximate.", "A shell's centre is the mean energy of the middle 80% of its filled states, over all its element's atoms, and its marks are the means around their 10% and 90% points. Its count includes its share of the bonds, so a formally empty shell has one too.", "What a shell has below the lowest energy that is counted, as in the 2s bands of N, O and F, is left out, so its count can be short.", "r²SCAN puts Gd's filled 4f states about 3 eV too high, and its empty ones too low.", "Energies are from the valence-band top, and states are counted down to −12 eV. A shell may have gaps between its marks, so its centre is a mean and needn't be a level. Weight in a distant band can pull a mark far out, and the centre too.", "The shares of the highest filled and the lowest empty state are means over any states that are degenerate with them. Those within 0.3 eV can differ, since a flatter band nearby can outweigh that state.", "The rest of the states lies in shells that aren't named, such as most elements' outer s, or in no orbital, as between the atoms. Most metals' empty p shells aren't projected on, so their neighbours' counts and shares take in part of that weight.", "The d shell of Gd is wide enough to take in part of the neighbours' states, so its weight in the filled states can be too high.", "These states are calculated without spin–orbit coupling, which would split Gd 4f.", "The remaining notes are on the crystal's structure and ground state.", "The gap in r²SCAN is typically 20 to 30% too narrow, by our tests.", "r²SCAN can choose the wrong magnetic order, or give one to a crystal that really has none."], "structure": {"cell": {"a": 5.187, "c": 11.177}, "sites": [["Gd", "2a", 0, 0, 0], ["Gd", "2c", 0, 0.5, 0.25], ["Ti", "2b", 0, 0, 0.5], ["Mo", "2d", 0, 0.5, 0.75], ["O", "8g", 0.1574, 0.2537, 0.8333], ["O", "8g", 0.1659, 0.7488, 0.4121]], "relaxed_in": "r²SCAN", "starting_structure": "a guess, made by putting other elements into another crystal's structure, and relaxing or resizing it with learned potentials"}, "values": {"filled_shells": {"Gd 5d": {"electrons_per_atom": 1.1, "centre_eV": -2.88, "lower_mark_eV": -5.1, "upper_mark_eV": -0.9}, "Gd 4f": {"electrons_per_atom": 7.1, "centre_eV": -2.28, "lower_mark_eV": -2.7, "upper_mark_eV": -1.6}, "Ti 3d": {"electrons_per_atom": 2.0, "centre_eV": -2.13, "lower_mark_eV": -3.5, "upper_mark_eV": -1.2}, "Mo 4d": {"electrons_per_atom": 3.3, "centre_eV": -4.95, "lower_mark_eV": -5.4, "upper_mark_eV": -3.4}, "O 2p": {"electrons_per_atom": 4.8, "centre_eV": -2.27, "lower_mark_eV": -4.8, "upper_mark_eV": -0.4}}, "shares_within_0.3_eV_of_the_valence_band_top_percent": {"O 2p": 94, "Gd 5d": 1, "Gd 4f": 1, "Ti 3d": 1, "the rest": 2}, "shares_within_0.3_eV_of_the_conduction_band_bottom_percent": {"Mo 4d": 58, "O 2p": 30, "Gd 5d": 5, "Gd 4f": 2, "Ti 3d": 1, "the rest": 4}, "shares_of_the_highest_filled_state_percent": {"O 2p": 97, "Gd 4f": 1, "Ti 3d": 1, "the rest": 1}, "shares_of_the_lowest_empty_state_percent": {"Mo 4d": 59, "O 2p": 28, "Gd 5d": 9, "Ti 3d": 1, "Gd 4f": 1, "the rest": 2}}, "ground_state": {"method": "r²SCAN", "program": "our DFT code", "energy_above_hull_meV_per_atom": 0, "magnetic_order": "ferrimagnetic"}, "notes_on_the_results": {"notes": ["The remaining notes are on the crystal's structure and ground state.", "Its opposed Gd moments are equal, as in an antiferromagnet, and it counts as ferrimagnetic only because no symmetry relates their sites."]}, "run_times": {"this_property": ["Our DFT code, r²SCAN single point with density of states (12 atoms, 6×6×6 k-mesh, 12×12×12 k-mesh for the density of states, spin-polarised): 2.0 min on 16 vCPUs (Intel Xeon)."]}}